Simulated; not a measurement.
{"formula": "Zr4V3Mn5", "space_group": "Amm2", "property": "magnetocrystalline anisotropy and orbital moments", "method": {"name": "r²SCAN with spin–orbit coupling, in the projected form, by second variation, summed by tetrahedra, without the spins' canting", "program": "dft", "known_error": "On 20 ferromagnetic metals in our tests, given their measured structures and orders, it had the measured easy direction for 16 and the anisotropy constant within a factor of two for 10, but another order can reverse its sign. r²SCAN has no unique form for spins that can tilt. On 60 random magnets with small cells, in the DFT code but with smearing, older PAW data and coarser k-meshes, the spin–orbit part in its multicollinear form, which we trust less, differed from the projected form's by a median of 21%, and had the other sign for 6."}, "notes": ["The anisotropy field is 2K/M, the magnetic hardness is √(K/μ₀M²), and the bound on the energy product is for a coercivity as large as that field.", "The anisotropy is for 0 K, and includes the dipolar energy. We haven't tested the orbital moments against measurements.", "The remaining notes are on the crystal's structure and ground state.", "r²SCAN can give a metal moments that are too large, or that the real one lacks, and can choose the wrong order."], "caution": "Some of these results are doubtful; see the notes after them.", "structure": {"cell": {"a": 8.156, "b": 5.346, "c": 9.081}, "sites": [["Zr", "4c", 0.1908, 0, 0], ["Zr", "4c", 0.3146, 0, 0.3327], ["V", "2a", 0, 0, 0.4965], ["V", "4c", 0.2536, 0, 0.6679], ["Mn", "2b", 0.5, 0, 0.8359], ["Mn", "4d", 0, 0.247, 0.2516], ["Mn", "4e", 0.5, 0.247, 0.0828]], "relaxed_in": "r²SCAN", "starting_structure": "a guess, made by putting other elements into another crystal's structure, and relaxing or resizing it with learned potentials"}, "values": {"anisotropy_constant_MJ_per_m3": 0.13, "anisotropy_energy_meV_per_magnetic_atom": 0.021, "easy_axis": "b", "hard_axis": "a", "direction_is_clear_of_the_k_point_error": true, "anisotropy_field_T": 1.2, "magnetic_hardness_parameter": 1.44, "bound_on_the_energy_product_kJ_per_m3": 16, "spin_magnetisation_T": 0.29, "orbital_moments_μB": {"spins along b": {"Zr1": -0.017, "Zr2": -0.019, "V1": -0.022, "V2": -0.025, "Mn1": 0.006, "Mn2": 0.002, "Mn3": 0.005}, "spins along c": {"Zr1": -0.015, "Zr2": -0.018, "V1": -0.028, "V2": -0.024, "Mn1": 0.004, "Mn2": 0.004, "Mn3": 0.005}}}, "ground_state": {"method": "r²SCAN", "program": "dft", "energy_above_hull_meV_per_atom": 19, "magnetic_order": "ferrimagnetic"}, "notes_on_the_results": {"notes": ["In the calculated order, spins are opposed in all of the Mn1–V2 pairs at 2.52 Å and in all of the Mn3–V2 pairs at 2.54 Å. An element's sites are numbered as they come in the structure. The real crystal's pattern can be another.", "Spin–orbit coupling is added to the collinear state by second variation. In r²SCAN the spin moments within atomic spheres are Zr1 −0.52, Zr2 −0.61, V1 −1.28, V2 −1.77, Mn1 2.84, Mn2 2.96, Mn3 2.90 μB. The magnetic atoms are taken to be those of V1, V2, Mn1, Mn2 and Mn3.", "The easiest direction is b. Spins along c cost 0.0208 meV per magnetic atom more, and along a, the hardest, 0.0506. The barrier between the first two is K = 0.135 MJ/m³, to within about 0.020 from the k-points and how they are summed.", "In meV per magnetic atom, the energy along c less that along b is made of +0.0036 from spin–orbit coupling in second variation with smearing, −0.0023 from removing the smearing and +0.0195 from the dipolar fields between the atoms (without a sample's shape). Half the change in each element's spin–orbit energy is Zr −0.0079, V +0.0012, Mn +0.0107. That splits what two elements cause together equally between them, and would add up to the first part if second order were exact. The shares leave out what removing the smearing adds, so they are at best a rough guide to which element causes the anisotropy.", "Orbital moments are means over a site's atoms, projected on orthogonalised (Löwdin) atomic orbitals, in second variation, and positive where parallel to the atom's spin.", "The elements' parts nearly cancel, so second variation may be far off a self-consistent result.", "The dipolar part is summed over the spin density of the run without spin–orbit coupling. It leaves out each atom's field on itself, taking an atom to be all the points that lie nearest to it. With touching spheres as the atoms, it would be +0.0194 meV per magnetic atom, in place of +0.0195.", "In its projected form, r²SCAN sees the spin density only along the direction that is being tested, so a tilt of the spins away from that direction has no exchange field. Symmetry lets the spins cant when they lie along some of these directions. The projected form leaves out the energy of that canting, which can exceed the whole anisotropy, and reverse its sign.", "The finest k-mesh has 1,440 points. The directions' energies are summed on it by tetrahedra, which have no smearing but converge more slowly with the k-mesh. The density, the spin and orbital moments and the elements' shares have a Gaussian smearing of 0.1 eV. The PAW data and the cutoff, of 528 eV, are the defaults of the DFT code."]}, "run_times": {"this_property": ["r²SCAN single point (12 atoms, 180 k-points, spin-polarised): 3.0 min on 4 vCPUs (Intel Xeon).", "NumPy and SciPy, dipolar sum over the spin density: 23 s on 4 vCPUs (Intel Xeon).", "r²SCAN single point with force-theorem magnetic anisotropy, continued from the converged state (12 atoms, 180 k-points, 1,440-point k-mesh for the non-self-consistent bands, spin-polarised): 30 min on 4 vCPUs (Intel Xeon).", "Together these used 2.2 vCPU-hours."]}}